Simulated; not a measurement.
{"series": "Reactions of HfH3I in the gas: exchange at Hf–I", "what_changes": "the other molecule", "about": "These values are gathered from the members' own records, and the series may have further members that aren't given here. A pair of members is compared in the methods that have both. The methods disagree on it if two put it in opposite orders, each by more than any stated margin, and it's otherwise too close to tell if one is within that margin. Signs are counted likewise. A percentage is null where the mean size is within the margin. Agreement between methods doesn't show that they're right.", "quantities": [{"quantity": "the reaction's enthalpy at 298 K, in kJ/mol", "methods_and_checks": ["Single points in def2-TZVPD in PySCF, on ωB97X-D3(BJ) structures (or in a few cases ωB97X-V's) that the learned potential OrbMol-v2 proposed, with harmonic thermal terms. Each is one reaction of free molecules in the gas, which was listed by rule, and the pair may react faster in another way. Against measurements on small molecules, ωB97M-V missed three of our five marks. Its reaction enthalpies are off by 7 kJ/mol on average (8%) in 27 cases with no transition metal, which passed, and by 20 (24%) in 14 with one, which missed. Its 16 rates of abstraction are off threefold on average, which passed. Its 12 other rates are off twentyfold, and their changes between like cases by 106%, which missed. The worst are its only two of transition metals: Ti(NMe2)4 with NH3 is ten million times too slow, for no known reason, and Fe(CO)4 with H2, which changes spin, 20,000 times too fast. Its 20 activation energies are off by 7 kJ/mol (42%), which missed. In that order CCSD(T), which lacks that Ti case, is off by 6%, 16%, elevenfold, eightfold and 21%. Four more cases have no calculated rate. Nearly all the rates are of silanes and germanes, and none is of Mo, W, Ru, Rh or Ir, nor of an exchange between centres, a silylation, an addition to an oxo or a transfer of O."], "members": [{"member": "HfH3I + AlH3 → HfH4 + AlH2I", "note": "Its own record has doubts.", "ωB97M-V": 49.9, "PW6B95-D3(BJ)": 53.6, "PBE0-D3(BJ)": 51.0, "r²SCAN-D4": 53.2}, {"member": "HfH3I + BH3 → HfH4 + BH2I", "note": "Its own record has doubts.", "ωB97M-V": 128.0, "PW6B95-D3(BJ)": 129.4, "PBE0-D3(BJ)": 126.0, "r²SCAN-D4": 128.9}, {"member": "HfH3I + H2 → HfH4 + HI", "ωB97M-V": 185.8, "PW6B95-D3(BJ)": 194.6, "PBE0-D3(BJ)": 191.5, "r²SCAN-D4": 198.5}, {"member": "HfH3I + SiH4 → HfH4 + SiH3I", "ωB97M-V": 125.0, "PW6B95-D3(BJ)": 129.7, "PBE0-D3(BJ)": 126.1, "r²SCAN-D4": 131.6}], "agreement": {"margin": 4.0, "all methods": {"on_each_member's_sign": {"agree": 4, "disagree": 0}, "on_each_pair's_order": {"agree": 5, "disagree": 0, "too_close_to_tell": 1}}, "PW6B95-D3(BJ) against ωB97M-V": {"on_each_member's_sign": {"agree": 4, "disagree": 0}, "on_each_pair's_order": {"agree": 5, "disagree": 0, "too_close_to_tell": 1}, "mean_difference": 4.65, "mean_absolute_difference_as_percent_of_the_mean_size": 3.8, "mean_absolute_difference_in_changes_between_members_as_percent_of_their_mean_size": 5.6}, "PBE0-D3(BJ) against ωB97M-V": {"on_each_member's_sign": {"agree": 4, "disagree": 0}, "on_each_pair's_order": {"agree": 5, "disagree": 0, "too_close_to_tell": 1}, "mean_difference": 1.47, "mean_absolute_difference_as_percent_of_the_mean_size": 2.0, "mean_absolute_difference_in_changes_between_members_as_percent_of_their_mean_size": 5.6}, "r²SCAN-D4 against ωB97M-V": {"on_each_member's_sign": {"agree": 4, "disagree": 0}, "on_each_pair's_order": {"agree": 5, "disagree": 0, "too_close_to_tell": 1}, "mean_difference": 5.87, "mean_absolute_difference_as_percent_of_the_mean_size": 4.8, "mean_absolute_difference_in_changes_between_members_as_percent_of_their_mean_size": 9.4}}}]}